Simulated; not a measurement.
{"title": "Ordered monolayers of R–SiMe₂(NMe₂) (R = undecyl) on β-Si₃N₄(0001) with 6.0 OH and 6.0 NH per nm²", "method": "Plane-wave PAW DFT in VASP 6.6.1, at 0 K with no vibrations. rev-vdW-DF2 relaxed the structures, and r²SCAN+rVV10, optB88-vdW and BEEF-vdW are single points on those. The three vdW-DFs use VASP's recommended PAW datasets at 500 eV, and r²SCAN+rVV10 harder ones at 600 eV. The single points have real-space projectors, a dipole correction and on a metal a finer mesh of k-points than the relaxations. Smearing is Gaussian, of 0.15 eV on a metal and otherwise 0.03, and energies are extrapolated to none. At each density, rigid molecules with extended chains were packed from random starts, the learned potential PET-MAD-S with D3 relaxed and varied the best of those, and DFT relaxed the lowest few. The free molecule is the lowest of up to four conformers, with its chain extended.", "known_errors": "This kind of calculation missed our marks against measured monolayers, each of which was compared at its measured density, or else at the one with the lowest energy per molecule. For 33 layers the change of work function was off by 0.5 to 0.6 eV (69 to 87%, by the functional), mostly too negative, which is about as poor as guessing one value. Only 8 of those were measured from a clean face, and there rev-vdW-DF2 was off by 0.4 eV (56%). The tilts of 22 were off by 23° (109%), mostly too large. The thicknesses of 13 were off by 18%, and the densities of 18 by 19%, both mostly too small. The energies are unchecked. A second, harder search of 55 random layers found a packing over 0.1 eV lower for 3 of them, by up to 0.3 eV (16%). It moved their changes of work function, which depend strongly on the packing, by about 0.14 eV (12%) on average, and by up to 1.6 eV. Finer k-points moved 16 layers' energies by at most 0.02 eV (0.3% on average). The layer is a perfect crystal with at most three molecules in its cell, on a flat face. So small a cell can space the heads unevenly, which overstates a layer's crowding. A real layer has disordered chains, domains and pinholes, and may rebuild the face, as thiolates do on Cu, Ag and Au by binding adatoms. The search started from the stated form of the head, with acidic protons free to move, so another form may be lower. No barrier to forming the layer, or to its falling apart, was calculated. The energies leave out the entropy that a gas loses on binding, and any solvent, so they don't by themselves say which density forms. ", "face": {"name": "β-Si₃N₄(0001) with 6.0 OH and 6.0 NH per nm²", "made": "The slab was cut from the bulk crystal, with five atomic planes. Its lowest layers are held at the bulk's places, and their cut bonds are capped with H. Its top was annealed with the learned potential PET-MAD-S 1.6, and r²SCAN+rVV10 then chose among several forms. It keeps the lattice constants of r²SCAN+rVV10, and was relaxed again in each layer's own cell.", "caveat": "The crystal's own narrow channels run straight through the slab, to its held back. Its lowest empty level lies at its back.", "known_error": "The values are for the face as it was prepared, unless a doubt says otherwise."}, "molecule": {"formula": "C₁₅H₃₅NSi", "smiles": "CN(C)[Si](C)(C)CCCCCCCCCCC", "R": "undecyl"}, "equation": "O–H* + R–SiMe₂(NMe₂) → O–SiMe₂R* + HNMe₂", "notation": "* marks what is on the face, and a negative energy is downhill from the clean face and the gas. A tilt is from the face's normal, and the thickness runs from the clean face's highest atom to each molecule's highest, both other than H, and is averaged over the cell's molecules. The change of work function is that of the vacuum level over the face, against that under the slab. It leaves out band bending.", "layers": [{"molecules_per_nm²": 2.0, "area_per_molecule_Å²": 50.0, "molecules_in_the_cell": 1, "k_points": "3×3", "energy_per_area_in_rev-vdW-DF2_eV_per_nm²": -3.1, "tilt_of_each_tail_degrees": [67], "thickness_Å": 7.9, "gauche_bonds_within_the_cell's_tails": 0, "each_molecule's_bonds_to_the_face_Å": ["Si–O 1.68"], "packings_relaxed_with_the_potential": 80, "DFT's_other_packings_above_it_eV_per_molecule": [0.02, 0.05]}], "structure_of_one_layer": {"molecules_per_nm²": 2.0, "cell_Å": [[6.579, 3.798, 0.0], [-6.579, 3.798, 0.0], [0.0, 0.0, 48.0]], "atoms_Å": ["Si 1.52 2.21 2.20 held", "H 1.97 1.46 1.00 held", "Si 3.91 4.01 2.20 held", "H 4.33 4.77 1.00 held", "Si 1.15 5.18 2.20 held", "H 0.28 5.16 1.00 held", "N 2.19 3.80 2.20 held", "N -0.20 2.39 2.20 held", "H -0.66 2.73 1.36 held", "N -1.97 6.22 2.20 held", "H -2.03 5.66 1.36 held", "N -4.41 2.78 2.20 held", "H -3.89 3.00 1.36 held", "Si -1.52 5.39 3.65 held", "Si -3.91 3.59 3.65 held", "Si -1.15 2.42 3.65 held", "N -2.19 3.80 3.65 held", "N 0.20 5.20 3.65 held", "N 1.97 1.37 3.65 held", "N 4.41 4.82 3.65 held", "Si 1.51 2.20 5.12", "Si 3.92 4.00 5.11", "Si 1.15 5.19 5.11", "N 2.20 3.80 5.14", "N -0.22 2.40 5.12", "N -1.97 6.21 5.11", "N -4.40 2.79 5.11", "Si -1.51 5.38 6.58", "Si -3.93 3.59 6.59", "Si -1.16 2.41 6.59", "N -2.20 3.79 6.69", "N 0.21 5.20 6.56", "N 1.94 1.38 6.59", "N 4.43 4.78 6.58", "Si 1.53 2.19 8.08", "Si 3.88 4.03 8.05", "Si 1.14 5.15 8.04", "N 2.18 3.79 8.19", "N -0.19 2.42 8.04", "H -0.47 3.20 8.65", "N -2.02 6.23 8.01", "H -2.53 5.59 8.63", "N -4.43 2.71 7.97", "H -3.84 2.88 8.79", "O 2.07 1.37 9.37", "O 4.40 4.88 9.37", "H -1.28 1.46 9.19", "O 0.12 5.09 9.34", "H -0.62 5.74 9.20", "Si -4.46 4.87 11.03", "C -5.88 3.74 11.49", "C -2.82 4.02 11.29", "C -4.57 6.46 12.03", "C -3.23 7.13 12.38", "C -3.38 8.30 13.35", "C -2.06 9.01 13.66", "C -2.22 10.19 14.63", "C -1.01 11.12 14.66", "C -1.19 12.34 15.57", "C -0.01 13.31 15.50", "C -0.13 14.51 16.43", "C 1.01 15.52 16.27", "C 0.93 16.69 17.25", "H -5.89 3.61 12.59", "H -6.85 4.16 11.20", "H -5.78 2.75 11.03", "H -2.67 3.84 12.37", "H -1.96 4.62 10.94", "H -2.78 3.03 10.80", "H -5.23 7.19 11.51", "H -5.10 6.20 12.97", "H -2.54 6.39 12.82", "H -2.74 7.49 11.46", "H -4.10 9.03 12.93", "H -3.83 7.93 14.30", "H -1.33 8.29 14.06", "H -1.63 9.38 12.71", "H -2.42 9.80 15.65", "H -3.12 10.77 14.35", "H -0.11 10.56 14.96", "H -0.80 11.47 13.63", "H -2.12 12.87 15.28", "H -1.34 12.00 16.61", "H 0.93 12.77 15.73", "H 0.10 13.66 14.45", "H -0.17 14.16 17.48", "H -1.10 15.03 16.25", "H 1.98 14.99 16.41", "H 1.02 15.90 15.23", "H -0.03 17.22 17.15", "H 1.00 16.34 18.29", "H 1.74 17.42 17.08"]}, "run_times": ["rev-vdW-DF2 relaxation of a molecule in VASP, with the learned potential PET-MAD-S choosing the steps, 4 runs (52 atoms): 470 to 799 s each on 32 vCPUs (AMD EPYC).", "single points of a molecule in VASP, in rev-vdW-DF2, optB88-vdW, BEEF-vdW (52 atoms): 465 s on 32 vCPUs (AMD EPYC).", "single points of a molecule in VASP, in r²SCAN+rVV10 (52 atoms): 652 s on 32 vCPUs (AMD EPYC).", "rev-vdW-DF2 relaxation of a molecule in VASP, with the learned potential PET-MAD-S choosing the steps (10 atoms): 458 s on 8 vCPUs (AMD EPYC).", "single points of a molecule in VASP, in rev-vdW-DF2, optB88-vdW, BEEF-vdW (10 atoms): 708 s on 8 vCPUs (AMD EPYC).", "single points of a molecule in VASP, in r²SCAN+rVV10 (10 atoms): 599 s on 8 vCPUs (AMD EPYC).", "search over packings with the learned potential PET-MAD-S and D3 (92 atoms): 631 s on 16 vCPUs (AMD EPYC).", "rev-vdW-DF2 relaxation in VASP, with the learned potential PET-MAD-S choosing the steps, 3 runs (92 atoms): 552 to 845 s each on 32 vCPUs (AMD EPYC, Intel Xeon).", "rev-vdW-DF2 relaxation in VASP, with the learned potential PET-MAD-S choosing the steps, 2 runs (50 atoms): 619 to 718 s each on 16 vCPUs (AMD EPYC).", "single points in VASP, in rev-vdW-DF2, optB88-vdW, BEEF-vdW (92 atoms): 420 s on 32 vCPUs (AMD EPYC).", "single points in VASP, in r²SCAN+rVV10, 2 runs (50 to 92 atoms): 387 to 847 s each on 32 vCPUs (AMD EPYC).", "single points in VASP, in rev-vdW-DF2, with spin (92 atoms): 551 s on 32 vCPUs (AMD EPYC).", "single points in VASP, in rev-vdW-DF2, optB88-vdW, BEEF-vdW (50 atoms): 761 s on 16 vCPUs (AMD EPYC)."]}